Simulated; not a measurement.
{"series": "Adsorption of W(NtBu)2(NMe2)2 on bixbyite In₂O₃(111)", "what_changes": "how the surface is ended", "about": "These values are gathered from the members' own records, and the series may have further members that aren't given here. A pair of members is compared in the methods that have both. The methods disagree on it if two put it in opposite orders, each by more than any stated margin, and it's otherwise too close to tell if one is within that margin. Signs are counted likewise. A percentage is null where the mean size is within the margin. Agreement between methods doesn't show that they're right.", "quantities": [{"quantity": "adsorption energy, in eV", "methods_and_checks": ["Plane-wave PAW DFT, with one adsorbate in a periodic slab's cell. A learned potential proposed the poses, r²SCAN+rVV10 relaxed the best, and the other functionals took its lowest structure, which they relaxed again on metals and left as it was elsewhere, so another form may be lower in them. Each value is for the lowest structure found in which the adsorbate stays whole, counted from the clean slab and the free adsorbate, and is negative for binding. A member that reacted in every start, or in effect in its lowest structure, is missing. Reactions weren't searched for and no barrier was calculated, so a member with no remark on a lower product may be only metastable too. Members can also differ in their cell, as each one's coverage shows, and unlike surfaces in their slab's thickness and in how fully they're ended."], "members": [{"member": "bare bixbyite In₂O₃(111)", "note": "0.6 per nm²; W bonded to the surface's O at 2.21 Å; its class is unchecked against measurements", "r²SCAN+rVV10": -2.73, "rev-vdW-DF2": -2.07, "RPBE-D3": -1.9, "HSE06-D3": -2.73, "ωB97M-V": -2.87}, {"member": "fluorinated bixbyite In₂O₃(111), with 3.4 bridging F per nm²", "note": "0.6 per nm²; W bonded to the surface's F at 2.23 Å, with 1 In–O and 1 In–F bonds of the slab opened; its class is unchecked against measurements", "r²SCAN+rVV10": -2.43, "rev-vdW-DF2": -1.66, "RPBE-D3": -1.33, "HSE06-D3": -2.26, "ωB97M-V": -2.59}, {"member": "hydroxylated bixbyite In₂O₃(111), with 3.4 bridging OH per nm²", "note": "0.6 per nm²; W bonded to the surface's O at 2.09 Å, hydrogen-bonded, with 1 In–O bond of the slab opened; its class is unchecked against measurements", "r²SCAN+rVV10": -1.93, "rev-vdW-DF2": -1.22, "RPBE-D3": -1.27, "HSE06-D3": -2.03, "ωB97M-V": -2.09}], "agreement": {"margin": 0.05, "all methods": {"on_each_member's_sign": {"agree": 3, "disagree": 0}, "on_each_pair's_order": {"agree": 3, "disagree": 0}}, "rev-vdW-DF2 against r²SCAN+rVV10": {"on_each_member's_sign": {"agree": 3, "disagree": 0}, "on_each_pair's_order": {"agree": 3, "disagree": 0}, "mean_difference": 0.713, "mean_absolute_difference_as_percent_of_the_mean_size": 30.2, "mean_absolute_difference_in_changes_between_members_as_percent_of_their_mean_size": 13.8}, "RPBE-D3 against r²SCAN+rVV10": {"on_each_member's_sign": {"agree": 3, "disagree": 0}, "on_each_pair's_order": {"agree": 3, "disagree": 0}, "mean_difference": 0.863, "mean_absolute_difference_as_percent_of_the_mean_size": 36.5, "mean_absolute_difference_in_changes_between_members_as_percent_of_their_mean_size": 55.0}, "HSE06-D3 against r²SCAN+rVV10": {"on_each_member's_sign": {"agree": 3, "disagree": 0}, "on_each_pair's_order": {"agree": 3, "disagree": 0}, "mean_difference": 0.0233, "mean_absolute_difference_as_percent_of_the_mean_size": 3.8, "mean_absolute_difference_in_changes_between_members_as_percent_of_their_mean_size": 33.8}, "ωB97M-V against r²SCAN+rVV10": {"on_each_member's_sign": {"agree": 3, "disagree": 0}, "on_each_pair's_order": {"agree": 3, "disagree": 0}, "mean_difference": -0.153, "mean_absolute_difference_as_percent_of_the_mean_size": 6.5, "mean_absolute_difference_in_changes_between_members_as_percent_of_their_mean_size": 2.5}}}]}